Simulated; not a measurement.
{"material": "Pnnm CuSe₂(101) on P4mm BaTiO₃(100)", "family": "metals on semiconductors and insulators", "design": {"substrate": "BaTiO3", "film": "CuSe2", "fit": 1}, "method": "One abrupt interface between two stoichiometric slabs in vacuum, at 0 K, with the film strained to the substrate. Indices are on the axes of each space group's standard setting. Each crystal was relaxed beforehand in r²SCAN+rVV10 in VASP. The learned potential PET-MAD ranked its faces and endings, and with D3 chose the arrangement, and but for magnetic metals and some other magnets set the film's thinning and inner displacements and each slab's far face, which DFT holds as they are. r²SCAN+rVV10 in our DFT code (PAW, 480 eV, dipole correction) relaxed up to 6 Å on each side of the interface, and the same atoms of each slab alone, for up to three pairs of endings. The values are those of the pair with the highest work of separation less the cost of its two cuts, which is the potential's less what the bare slabs gain in DFT. Band edges are those of the unstrained bulk crystals in HSE06, plus any spin–orbit shift from r²SCAN in VASP, lined up by the atoms' potentials in each slab's middle, and followed to the interface along any field there.", "check_against_measurements": {"summary": "The barriers were compared with published measurements on 249 pairs, whatever face was measured and with a pair's two barriers related by its measured gap, and were 0.45 eV off for electrons and 0.53 for holes (root mean square), with the largest misses on wide gaps. Their differences between two substrates under one metal beat predicting none, though for electrons only narrowly without the gaps of over 5 eV, but those between two metals on one substrate didn't: they were 0.44 eV off against 0.38, though 70% of those measured at 0.2 eV or more had the right sign. The works were compared with those of 62 pairs, mostly from liquid drops on ceramics or glass and then raised by 28% (the median by which the solid metals' calculated surface energies exceed their liquids' measured surface tensions), and were 0.76 J/m² too high on average, most of all on nitrides, SiC and diamond, and their differences were worse than predicting none (1.04 against 0.54 J/m²). The dipole is unchecked. Where two metals' barriers were calculated to differ by 0.65 eV or more, the measured difference was typically a third of that, so a ranking of metals is the calculation's, and may not hold in real contacts. The 25 electron barriers that were calculated at 0.6 eV or less, with 1.5 eV or more for holes, were 0.5 eV too low on average. About a fifth of the library was added after this comparison: most of its magnets, ordered alloys and semimetals, every crystal of over 24 atoms, and those with Pr, Nd or a noble gas. Eleven electron barriers with those metals, seven of them Cr's, were then 0.77 eV off, or 0.43 without Cr on BN, which was 2.2 eV too low. Three more were stopped unfinished.", "properties": {"electron barrier": {"bar": "missed, with an error in a change of substrate of 0.63 eV, against a bar of 0.40 and 1.31 for predicting no change", "least_change_taken_as_resolved": "0.65 eV"}, "hole barrier": {"bar": "missed, with an error in a change of substrate of 0.80 eV, against a bar of 0.40 and 1.71 for predicting no change", "least_change_taken_as_resolved": "0.8 eV"}}, "failed": {"a barrier's change between two metals on one substrate": "an error of 0.44 eV, against a bar of 0.40 and 0.38 for predicting no change", "work of separation": "an error in a change of 1.04 J/m², against a bar of 0.45 and 0.54 for predicting no change"}}, "known_limit": "Against measurements of liquid metals on crystals with a gap, this method's works of separation did worse than predicting no change. They are those of ideal, clean faces, and can be many times the measured ones, above all on diamond, SiC and nitrides.", "warnings": ["Nothing tests how far the two crystals would react in time, or whether this interface could be grown. Other faces, endings or oxygen contents can give very different values."], "substrate": {"formula": "BaTiO3", "space_group": "P4mm", "lattice_lengths_A": [3.976, 3.976, 4.038], "face": "(100)", "cells_in_the_ending": 1, "outer_planes_before_relaxing": "TiO₂, BaO at 2.0 Å", "on_the_relaxed_bare_face": "each element's outermost atom lies at a depth of 0.0 Å for O, 0.1 Å for Ti and 1.9 Å for Ba", "hse06_gap_eV": 3.28, "r2scan_rvv10_gap_without_spin_orbit_coupling_eV": 2.21, "spin_orbit_coupling_included": true, "bare_ionisation_energy_eV": 7.46, "bare_electron_affinity_eV": 4.17}, "film": {"formula": "CuSe2", "space_group": "Pnnm", "lattice_lengths_A": [5.006, 6.195, 3.737], "face": "(101)", "cells_in_the_ending": 1, "outer_planes_before_relaxing": "Se₂, Cu₂ at 0.6 Å, Se₂ at 1.1 Å, Se₂ at 3.0 Å", "on_the_relaxed_bare_face": "each element's outermost atom lies at a depth of 0.0 Å for Se and 0.7 Å for Cu", "note": "The lattice lengths are the unstrained crystal's, and the bare levels the strained film's.", "bare_work_function_eV": 5.31}, "fit": "2 cells of CuSe₂(101) on 5 of BaTiO₃(100), with [11-1] along [02-1], in 80.3 Å² and 173 atoms; the film is strained by +2.4% and +1.3% in the plane and −2.1% along its normal", "values": {"electron_barrier_eV": 1.35, "hole_barrier_eV": 1.93, "work_of_separation_J_per_m2": 0.53, "shortest_distance_across_A": 2.73, "interface_dipole_eV": -0.21}, "standard_errors": {}, "definitions": {"electron_barrier_eV": "The substrate's conduction edge less the Fermi level.", "hole_barrier_eV": "The Fermi level less the substrate's valence edge.", "work_of_separation_J_per_m2": "The energy to part the interface into two relaxed slabs, with the film still strained.", "shortest_distance_across_A": "The shortest distance between an atom of the substrate and one of the film.", "interface_dipole_eV": "How far joining raises the film's levels against the substrate's, from where a common vacuum level puts them."}, "search": ["the learned potential PET-MAD, with D3's dispersion, relaxed 32 placings of 2 pairs of endings, and has a work of separation of 0.58 J/m² for this one", "BaTiO₃ ends, before relaxing and in one cell of its face, in TiO₂, BaO at 2.0 Å", "CuSe₂ ends, before relaxing and in one cell of its face, in Se₂, Cu₂ at 0.6 Å, Se₂ at 1.1 Å, Se₂ at 3.0 Å"], "other_endings": ["in the same DFT with BaTiO₃ ending in BaO, TiO₂ at 2.0 Å, which ranks 0.02 J/m² behind: electron barrier 2.64 eV, hole barrier 0.64 eV, dipole +2.13 eV and work of separation 0.50 J/m², with a bare ionisation energy of 3.83 eV for BaTiO₃ and Se–Ba nearest across (its joined cell's furthest atom, of Se, moved 0.25 Å; less sure, for charge in r²SCAN's own bands)"], "bonding": "shortest distance across 2.73 Å (Se–Ti, the film's atom first); contacts within 1.17 times their covalent radii and 0.7 Å of both atoms' shortest: Se–Ti 2.5 per nm² at 2.73–2.77 Å, Cu–Ti 1.2 per nm² at 3.40 Å", "structure": {"cell_A": [[-7.952, 4.038, 0.0], [-3.976, -8.076, 0.0], [0.0, 0.0, 44.8]], "symbols": "Ba O Ti O O Ba O Ti O O Ba O Ti O O Ba O Ti O O Ba O Ti O O Ba O Ti O O Ba O Ti O O Ba O Ti O O Ba O Ti O O Ba O Ti O O Ba O Ti O O Ba O Ti O O Ba O Ti O O Ba O Ti O O Ba O Ti O O Ba O Ti O O Ba O Ti O O Ba O Ti O O Ba O Ti O O Ba O Ti O O Ba O Ti O O Ba O Ti O O Ba O Ti O O Ba O Ti O O Ba O Ti O O Se Se Cu Cu Se Se Se Se Cu Cu Se Se Se Se Cu Cu Se Se Se Se Cu Cu Se Se Se Se Cu Cu Se Se Se Se Cu Cu Se Se Se Se Cu Cu Se Se Se Se Cu Cu Se Se", "substrate_atoms": 125, "positions_from_the_learned_potential_A": [[-7.94, -4.02, 7.31], [-5.97, -2.07, 7.26], [-5.95, -1.96, 9.16], [-5.97, -0.07, 9.17], [-7.96, -2.06, 9.17], [-7.95, -4.02, 11.21], [-5.97, -2.07, 11.2], [-5.96, -1.95, 13.17], [-5.96, -0.08, 13.17], [-7.95, -2.06, 13.17], [-7.95, -4.03, 15.16], [-5.96, -2.06, 15.16], [-5.96, -1.95, 17.15], [-5.96, -0.08, 17.15], [-7.95, -2.06, 17.15], [-7.95, -4.03, 19.14], [-5.96, -2.06, 19.14], [-6.04, -1.94, 21.11], [-5.95, -0.1, 21.12], [-7.9, -2.07, 21.12], [-7.99, -4.03, 23.19], [-5.92, -2.07, 23.1], [-6.05, -1.95, 24.99], [-5.93, -0.16, 25.11], [-7.85, -2.1, 25.05], [-7.94, 0.02, 7.31], [-5.97, 1.97, 7.26], [-5.95, 2.07, 9.16], [-9.94, -4.11, 9.17], [-7.96, 1.98, 9.17], [-7.95, 0.01, 11.21], [-5.97, 1.97, 11.2], [-5.96, 2.09, 13.17], [-9.94, -4.12, 13.17], [-7.95, 1.97, 13.17], [-7.95, 0.01, 15.16], [-5.96, 1.97, 15.16], [-5.96, 2.09, 17.15], [-9.94, -4.12, 17.15], [-7.95, 1.97, 17.15], [-7.95, 0.01, 19.14], [-5.96, 1.97, 19.14], [-6.04, 2.1, 21.15], [-9.92, -4.14, 21.12], [-7.91, 1.97, 21.12], [-7.97, 0.01, 23.19], [-5.95, 1.95, 23.1], [-6.09, 2.11, 25.07], [-9.93, -4.18, 25.07], [-7.9, 1.95, 25.1], [-3.97, -4.02, 7.31], [-2.0, -2.07, 7.26], [-1.97, -1.96, 9.16], [-1.99, -0.07, 9.17], [-3.98, -2.06, 9.17], [-3.97, -4.02, 11.21], [-1.99, -2.07, 11.2], [-1.99, -1.95, 13.17], [-1.99, -0.08, 13.17], [-3.98, -2.06, 13.17], [-3.98, -4.03, 15.16], [-1.99, -2.06, 15.16], [-1.99, -1.95, 17.15], [-1.99, -0.08, 17.15], [-3.98, -2.06, 17.15], [-3.98, -4.03, 19.14], [-1.99, -2.06, 19.14], [-2.06, -1.93, 21.11], [-1.97, -0.1, 21.13], [-3.92, -2.07, 21.12], [-3.99, -4.02, 23.18], [-1.97, -2.08, 23.11], [-2.06, -1.91, 24.99], [-1.93, -0.11, 25.03], [-3.88, -2.09, 25.09], [-3.97, 0.02, 7.31], [-5.97, -6.11, 7.26], [-5.95, -6.0, 9.16], [-5.97, -4.11, 9.17], [-3.98, 1.98, 9.17], [-3.97, 0.01, 11.21], [-5.97, -6.1, 11.2], [-5.96, -5.99, 13.17], [-5.96, -4.12, 13.17], [-3.98, 1.97, 13.17], [-3.98, 0.01, 15.16], [-5.96, -6.1, 15.16], [-5.96, -5.99, 17.15], [-5.96, -4.12, 17.15], [-3.98, 1.97, 17.15], [-3.98, 0.01, 19.14], [-5.96, -6.1, 19.14], [-6.03, -5.97, 21.12], [-5.95, -4.14, 21.12], [-3.93, 1.97, 21.12], [-4.01, 0.03, 23.19], [-5.95, -6.08, 23.11], [-6.05, -5.96, 25.01], [-5.93, -4.16, 25.1], [-3.88, 1.94, 25.13], [-3.97, -8.06, 7.31], [-9.95, -2.07, 7.26], [-9.92, -1.96, 9.16], [-9.94, -0.07, 9.17], [-3.98, -6.1, 9.17], [-3.97, -8.06, 11.21], [-9.94, -2.07, 11.2], [-9.94, -1.95, 13.17], [-9.94, -0.08, 13.17], [-3.98, -6.1, 13.17], [-3.98, -8.06, 15.16], [-9.94, -2.06, 15.16], [-9.94, -1.95, 17.15], [-9.94, -0.08, 17.15], [-3.98, -6.1, 17.15], [-3.98, -8.06, 19.14], [-9.94, -2.06, 19.14], [-10.01, -1.94, 21.14], [-9.92, -0.1, 21.12], [-3.94, -6.11, 21.12], [-3.99, -8.05, 23.17], [-9.92, -2.06, 23.1], [-10.03, -1.92, 25.06], [-9.91, -0.13, 25.12], [-3.9, -6.13, 25.13], [-8.32, -0.92, 37.54], [-7.77, 2.64, 37.53], [-3.93, -7.06, 36.79], [-1.69, -2.93, 36.79], [-3.29, -0.86, 36.58], [-3.87, -4.42, 36.57], [-9.02, 1.21, 34.45], [-4.49, -7.34, 34.45], [-6.46, 1.26, 34.09], [-2.59, -0.8, 34.09], [-9.94, -0.72, 33.48], [-4.59, -2.27, 33.48], [-1.8, -0.72, 31.65], [-7.11, 0.84, 31.65], [-7.25, 3.36, 31.01], [-9.13, -0.65, 31.02], [-2.71, -2.65, 30.67], [-3.27, -6.2, 30.66], [-8.45, -0.53, 28.55], [-7.86, 2.99, 28.56], [-3.91, -6.51, 28.3], [-2.06, -2.54, 28.31], [-3.4, -0.57, 27.67], [-3.95, -4.06, 27.66], [-2.36, 1.1, 37.54], [-5.79, -3.42, 37.53], [-5.92, -1.0, 36.79], [-7.65, -4.95, 36.79], [-9.26, -2.88, 36.58], [-5.86, 1.63, 36.57], [-7.03, -4.84, 34.45], [-6.48, -1.29, 34.45], [-4.47, -4.79, 34.09], [-8.55, -2.82, 34.09], [-3.98, 1.3, 33.48], [-10.55, -4.29, 33.48], [-7.75, -2.74, 31.65], [-5.14, -5.21, 31.64], [-5.28, -2.69, 31.03], [-3.16, 1.39, 31.03], [-8.65, -4.66, 30.63], [-5.24, -0.15, 30.66], [-6.4, -6.65, 28.5], [-5.89, -3.06, 28.54], [-5.83, -0.51, 28.29], [-8.0, -4.49, 28.28], [-9.45, -2.51, 27.65], [-5.87, 1.95, 27.74]], "relaxed_positions_A": [[-7.94, -4.02, 7.31], [-5.97, -2.07, 7.26], [-5.95, -1.96, 9.16], [-5.97, -0.07, 9.17], [-7.96, -2.06, 9.17], [-7.95, -4.02, 11.21], [-5.97, -2.07, 11.2], [-5.96, -1.95, 13.17], [-5.96, -0.08, 13.17], [-7.95, -2.06, 13.17], [-7.95, -4.03, 15.16], [-5.96, -2.06, 15.16], [-5.96, -1.95, 17.15], [-5.96, -0.08, 17.15], [-7.95, -2.06, 17.15], [-7.95, -4.03, 19.14], [-5.96, -2.06, 19.14], [-6.03, -1.94, 21.1], [-5.95, -0.1, 21.12], [-7.91, -2.07, 21.13], [-7.99, -4.04, 23.19], [-5.92, -2.07, 23.11], [-6.04, -1.97, 24.98], [-5.93, -0.18, 25.14], [-7.85, -2.11, 25.05], [-7.94, 0.02, 7.31], [-5.97, 1.97, 7.26], [-5.95, 2.07, 9.16], [-9.94, -4.11, 9.17], [-7.96, 1.98, 9.17], [-7.95, 0.01, 11.21], [-5.97, 1.97, 11.2], [-5.96, 2.09, 13.17], [-9.94, -4.12, 13.17], [-7.95, 1.97, 13.17], [-7.95, 0.01, 15.16], [-5.96, 1.97, 15.16], [-5.96, 2.09, 17.15], [-9.94, -4.12, 17.15], [-7.95, 1.97, 17.15], [-7.95, 0.01, 19.14], [-5.96, 1.97, 19.14], [-6.03, 2.1, 21.13], [-9.92, -4.14, 21.13], [-7.91, 1.97, 21.12], [-7.97, -0.0, 23.19], [-5.94, 1.94, 23.11], [-6.08, 2.1, 25.04], [-9.93, -4.19, 25.07], [-7.91, 1.94, 25.1], [-3.97, -4.02, 7.31], [-2.0, -2.07, 7.26], [-1.97, -1.96, 9.16], [-1.99, -0.07, 9.17], [-3.98, -2.06, 9.17], [-3.97, -4.02, 11.21], [-1.99, -2.07, 11.2], [-1.99, -1.95, 13.17], [-1.99, -0.08, 13.17], [-3.98, -2.06, 13.17], [-3.98, -4.03, 15.16], [-1.99, -2.06, 15.16], [-1.99, -1.95, 17.15], [-1.99, -0.08, 17.15], [-3.98, -2.06, 17.15], [-3.98, -4.03, 19.14], [-1.99, -2.06, 19.14], [-2.05, -1.94, 21.1], [-1.97, -0.1, 21.13], [-3.93, -2.07, 21.12], [-3.99, -4.03, 23.19], [-1.96, -2.08, 23.11], [-2.04, -1.92, 24.97], [-1.93, -0.12, 25.04], [-3.88, -2.1, 25.09], [-3.97, 0.02, 7.31], [-5.97, -6.11, 7.26], [-5.95, -6.0, 9.16], [-5.97, -4.11, 9.17], [-3.98, 1.98, 9.17], [-3.97, 0.01, 11.21], [-5.97, -6.1, 11.2], [-5.96, -5.99, 13.17], [-5.96, -4.12, 13.17], [-3.98, 1.97, 13.17], [-3.98, 0.01, 15.16], [-5.96, -6.1, 15.16], [-5.96, -5.99, 17.15], [-5.96, -4.12, 17.15], [-3.98, 1.97, 17.15], [-3.98, 0.01, 19.14], [-5.96, -6.1, 19.14], [-6.03, -5.97, 21.1], [-5.95, -4.14, 21.12], [-3.93, 1.96, 21.12], [-4.01, 0.02, 23.19], [-5.94, -6.09, 23.12], [-6.04, -5.98, 24.99], [-5.93, -4.17, 25.1], [-3.88, 1.94, 25.13], [-3.97, -8.06, 7.31], [-9.95, -2.07, 7.26], [-9.92, -1.96, 9.16], [-9.94, -0.07, 9.17], [-3.98, -6.1, 9.17], [-3.97, -8.06, 11.21], [-9.94, -2.07, 11.2], [-9.94, -1.95, 13.17], [-9.94, -0.08, 13.17], [-3.98, -6.1, 13.17], [-3.98, -8.06, 15.16], [-9.94, -2.06, 15.16], [-9.94, -1.95, 17.15], [-9.94, -0.08, 17.15], [-3.98, -6.1, 17.15], [-3.98, -8.06, 19.14], [-9.94, -2.06, 19.14], [-10.0, -1.94, 21.12], [-9.92, -0.1, 21.12], [-3.94, -6.11, 21.12], [-3.98, -8.05, 23.17], [-9.93, -2.07, 23.12], [-10.02, -1.93, 25.04], [-9.9, -0.14, 25.13], [-3.9, -6.15, 25.16], [-8.34, -0.86, 37.51], [-7.79, 2.69, 37.5], [-3.95, -7.01, 36.76], [-1.7, -2.88, 36.76], [-3.31, -0.81, 36.56], [-3.88, -4.37, 36.55], [-9.03, 1.27, 34.43], [-4.5, -7.29, 34.42], [-6.47, 1.31, 34.07], [-2.6, -0.75, 34.06], [-9.96, -0.66, 33.45], [-4.6, -2.22, 33.45], [-1.81, -0.68, 31.65], [-7.11, 0.88, 31.64], [-7.25, 3.39, 30.99], [-9.13, -0.62, 31.0], [-2.7, -2.61, 30.67], [-3.3, -6.17, 30.62], [-8.43, -0.53, 28.54], [-7.87, 3.02, 28.54], [-3.9, -6.49, 28.23], [-2.05, -2.52, 28.32], [-3.42, -0.56, 27.68], [-3.92, -4.05, 27.66], [-2.37, 1.16, 37.51], [-5.8, -3.37, 37.5], [-5.94, -0.95, 36.76], [-7.66, -4.9, 36.76], [-9.27, -2.83, 36.56], [-5.87, 1.68, 36.55], [-7.04, -4.79, 34.43], [-6.49, -1.23, 34.42], [-4.48, -4.74, 34.07], [-8.57, -2.76, 34.06], [-3.99, 1.36, 33.45], [-10.56, -4.24, 33.45], [-7.78, -2.71, 31.65], [-5.14, -5.16, 31.64], [-5.29, -2.66, 31.02], [-3.17, 1.42, 31.02], [-8.63, -4.63, 30.62], [-5.26, -0.14, 30.64], [-6.42, -6.64, 28.51], [-5.87, -3.06, 28.52], [-5.85, -0.49, 28.24], [-7.96, -4.52, 28.23], [-9.43, -2.53, 27.69], [-5.87, 1.97, 27.76]], "largest_force_eV_per_A": 0.03}, "run_times": ["structure search with the learned potential PET-MAD and D3 (173 atoms): 458 s on 16 vCPUs (AMD EPYC).", "r²SCAN+rVV10 potentials and edges of a bulk crystal in our DFT code (5 atoms): 7 s on 16 vCPUs (Intel Xeon).", "HSE06 band edges of a bulk crystal in our DFT code (5 atoms): 14 s on 16 vCPUs (Intel Xeon).", "r²SCAN+rVV10 relaxation of a slab in our DFT code, 5 runs (48 to 173 atoms): 60 to 480 s each on 16 vCPUs (AMD EPYC, Intel Xeon).", "r²SCAN+rVV10 single point of a slab in our DFT code, 5 runs (48 to 173 atoms): 49 to 733 s each on 16 vCPUs (AMD EPYC)."]}